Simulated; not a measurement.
{"formula": "La6CrSn2S14", "space_group": "P1", "property": "effective masses", "method": {"name": "r²SCAN without spin–orbit coupling or phonons, as the bare bands' conductivity masses, averaged over each edge's carriers at 300 K", "program": "The DFT code and BoltzTraP2 26.3.1"}, "notes": ["A carrier's mass is the harmonic mean over directions.", "The distance to the next band is the least at one k-point, among the states within 0.1 eV of the edge.", "The moments are held in their order, which a real crystal may have lost at 300 K. Another order, even of nearly the same energy, can halve or double a heavy mass.", "Values are capped at 50 mₑ. A heavier mass is only rough, and the interpolation's noise can make it far too light.", "The remaining notes are on the crystal's structure and ground state.", "r²SCAN can choose the wrong magnetic order, or give one to a crystal that really has none."], "caution": "Some of these results are doubtful; see the notes after them.", "structure": {"cell": {"a": 6.059, "b": 10.254, "c": 10.36, "alpha": 60.85, "beta": 89.52, "gamma": 89.92}, "sites": [["La", "1a", 0, 0, 0], ["La", "1a", 0.0004, 0.0938, 0.4173], ["La", "1a", 0.0065, 0.577, 0.505], ["La", "1a", 0.5005, 0.4507, 0.2758], ["La", "1a", 0.5044, 0.3522, 0.8629], ["La", "1a", 0.5064, 0.8675, 0.7723], ["Cr", "1a", 0.2811, 0.2243, 0.6367], ["Sn", "1a", 0.4242, 0.8943, 0.3029], ["Sn", "1a", 0.9302, 0.5515, 0.9733], ["S", "1a", 0.032, 0.3856, 0.3759], ["S", "1a", 0.0552, 0.3125, 0.7827], ["S", "1a", 0.057, 0.9901, 0.7305], ["S", "1a", 0.2582, 0.1354, 0.1576], ["S", "1a", 0.2589, 0.739, 0.216], ["S", "1a", 0.2603, 0.8027, 0.544], ["S", "1a", 0.3181, 0.5586, 0.9678], ["S", "1a", 0.5014, 0.4595, 0.5491], ["S", "1a", 0.5067, 0.1374, 0.49], ["S", "1a", 0.5309, 0.0605, 0.9003], ["S", "1a", 0.7629, 0.3101, 0.1208], ["S", "1a", 0.7635, 0.7111, 0.0553], ["S", "1a", 0.7685, 0.6417, 0.7325], ["S", "1a", 0.8124, 0.8876, 0.3109]], "relaxed_in": "r²SCAN", "starting_structure": "a guess, made by putting other elements into a known structure and scaling its cell"}, "values": {"electron_mass_mₑ": 6.2, "electron_masses_by_direction_mₑ": {"at 14° from the normal to the bc plane": 4.1, "at 11° from [011]": 6.2, "at 15° from [01−1]": 13}, "electron_density_of_states_mass_mₑ": 4.6, "effective_density_of_conduction_states_at_300_K_per_cm3": 2.5e+20, "distance_to_the_next_conduction_band_of_its_spin_eV": 0.04, "hole_mass_mₑ": "over 50", "hole_masses_by_direction_mₑ": {"at 6° from [101]": 24, "at 12° from the normal to the ac plane": "over 50", "at 27° from [10−1]": "over 50"}, "hole_density_of_states_mass_mₑ": 12, "effective_density_of_valence_states_at_300_K_per_cm3": 1.1e+21, "distance_to_the_next_valence_band_of_its_spin_eV": 1.06}, "ground_state": {"method": "r²SCAN", "program": "dft", "energy_above_hull_meV_per_atom": 23, "magnetic_order": "antiferromagnetic"}, "notes_on_the_results": {"notes": ["Holes: 23.7 mₑ at 6° from [101], 130 at 12° from the normal to the ac plane and 250 at 27° from [10−1], with a harmonic mean of 55. Their density-of-states mass, with all bands and valleys, is 12.1 mₑ. At the edge's own wavevector, the next band of its spin lies 1.10 eV lower. Among the states within 0.1 eV of the edge, that vertical distance falls to about 1.06 eV.", "The gap of these bands, 0.86 eV, is well under HSE06's, 2.09, but HSE06 can overstate the gaps of such compounds, so either may be the nearer.", "The magnetic cell is twice as large as the crystal's primitive cell. That folds the bands, so the next band can be the same one, brought from another wavevector.", "The remaining notes are on the crystal's structure and ground state.", "The crystal's relaxation began in space group P3 with 23 atoms in the primitive cell, and didn't keep that symmetry.", "Without a U, the gap in r²SCAN of a compound with moments on an open d shell can be several times too narrow."], "on_the_method": {"known_error": "We have no test on magnets or on bands as narrow as its electrons' and holes', whose masses depend strongly on the functional, and whose real carriers often hop as small polarons."}}, "run_times": {"this_property": ["r²SCAN single point with band energies, 8 runs (46 atoms, 48 k-points, spin-polarised): from 82 s (bands at 1 k-point) to 15 min (bands at 251 k-points) on 16 vCPUs (AMD EPYC), summing to 78 min.", "BoltzTraP2, band interpolation and Boltzmann transport (46 atoms, 14 bands, 442 irreducible k-points): 6 s on 4 vCPUs (AMD EPYC).", "Together these used 21 vCPU-hours."]}}